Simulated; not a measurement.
{"material": "P6₃/mmc SrAgP(0001) on P-3m1 Nd₂O₃(01-11)", "family": "junctions of semiconductors and insulators", "design": {"substrate": "Nd2O3", "film": "SrAgP", "fit": 1}, "method": "One abrupt interface between two stoichiometric slabs in vacuum, at 0 K, with the film strained to the substrate. Indices are on the axes of each space group's standard setting. Each crystal was relaxed beforehand in r²SCAN+rVV10 in VASP. The learned potential PET-MAD ranked its faces and endings, and with D3 chose the arrangement, and but for magnetic metals and some other magnets set the film's thinning and inner displacements and each slab's far face, which DFT holds as they are. r²SCAN+rVV10 in our DFT code (PAW, 480 eV, dipole correction) relaxed up to 6 Å on each side of the interface, and the same atoms of each slab alone, for up to three pairs of endings. The values are those of the pair with the highest work of separation less the cost of its two cuts, which is the potential's less what the bare slabs gain in DFT. Band edges are those of the unstrained bulk crystals in HSE06, plus any spin–orbit shift from r²SCAN in VASP, lined up by the atoms' potentials in each slab's middle, and followed to the interface along any field there.", "check_against_measurements": {"summary": "The valence offsets were compared with published measurements on 103 pairs, whatever face was measured, and the conduction offsets on 40, many of them derived from measured gaps. They were 0.91 and 0.93 eV off (root mean square). Half of the valence offsets were within 0.38 eV, but 19 missed by over 1 eV, and the worst by 3.9 eV. Sorted afterwards, those with a face that is said to be made neutral by a partly filled plane, or with a warning of a field, did no better than predicting no change, and those with a gap of over 6 eV were about 1.2 eV off. The work and the dipole are unchecked. About a fifth of the library was added after this comparison: most of its magnets, ordered alloys and semimetals, every crystal of over 24 atoms, and those with Pr, Nd or a noble gas.", "properties": {"valence offset": {"bar": "missed, with a mean error in a change of 0.92 eV, against a bar of 0.35 and 1.76 for predicting no change", "least_change_taken_as_resolved": "0.95 eV"}, "conduction offset": {"bar": "missed, with a mean error in a change of 0.70 eV, against a bar of 0.35 and 1.42 for predicting no change", "least_change_taken_as_resolved": "0.95 eV"}}}, "warnings": ["The 4f electrons of Nd are held in the core, as for a trivalent atom, by pslibrary's PAW files with an added f projector that was set by agreement with VASP.", "In real Nd₂O₃, 4f levels can lie inside this gap, which may then be narrower by half an eV or more, and neither code has them.", "Nothing tests how far the two crystals would react in time, or whether this interface could be grown. Other faces, endings or oxygen contents can give very different values."], "caution": "Some of these results are doubtful; see the notes after them.", "substrate": {"formula": "Nd2O3", "space_group": "P-3m1", "lattice_lengths_A": [3.841, 3.841, 5.984], "face": "(01-11)", "cells_in_the_ending": 1, "outer_planes_before_relaxing": "O, NdO at 0.8 Å, Nd at 1.2 Å, O at 1.8 Å", "on_the_relaxed_bare_face": "each element's outermost atom lies at a depth of 0.0 Å for O and 0.7 Å for Nd", "hse06_gap_eV": 5.27, "r2scan_rvv10_gap_without_spin_orbit_coupling_eV": 4.22, "spin_orbit_coupling_included": true, "bare_ionisation_energy_eV": 6.21, "bare_electron_affinity_eV": 0.94}, "film": {"formula": "SrAgP", "space_group": "P6_3/mmc", "lattice_lengths_A": [4.394, 4.394, 8.251], "face": "(0001)", "cells_in_the_ending": 2, "outer_planes_before_relaxing": "Sr, Ag₂P₂ at 2.1 Å", "on_the_relaxed_bare_face": "each element's outermost atom lies at a depth of 0.0 Å for Sr, 1.4 Å for P and 1.4 Å for Ag", "note": "The lattice lengths are the unstrained crystal's, and the bare levels the strained film's.", "hse06_gap_eV": 0.94, "r2scan_rvv10_gap_without_spin_orbit_coupling_eV": 0.6, "spin_orbit_coupling_included": true, "bare_ionisation_energy_eV": 1.18, "bare_electron_affinity_eV": 0.24}, "fit": "6 cells of SrAgP(0001) on 4 of Nd₂O₃(01-11), with [01-10] along [2-1-10], in 105.2 Å² and 248 atoms; the film is strained by +3.9% and +0.9% in the plane and −1.9% along its normal", "values": {"valence_offset_eV": 4.68, "conduction_offset_eV": 0.35, "work_of_separation_J_per_m2": 0.54, "shortest_distance_across_A": 2.54, "interface_dipole_eV": -0.35, "alignment": "staggered (type II), with the lower conduction edge in Nd₂O₃ and the higher valence edge in SrAgP"}, "standard_errors": {"valence_offset_eV": 0.2, "conduction_offset_eV": 0.2, "interface_dipole_eV": 0.2}, "definitions": {"valence_offset_eV": "The film's valence edge less the substrate's.", "conduction_offset_eV": "The film's conduction edge less the substrate's.", "work_of_separation_J_per_m2": "The energy to part the interface into two relaxed slabs, with the film still strained.", "shortest_distance_across_A": "The shortest distance between an atom of the substrate and one of the film.", "interface_dipole_eV": "How far joining raises the film's levels against the substrate's, from where a common vacuum level puts them.", "standard_errors": "Rough allowances for tied endings, a field in a slab, charge in r²SCAN's bands or a semimetal's gap on the k-mesh. They aren't statistical, and leave out the method's own error."}, "search": ["the learned potential PET-MAD, with D3's dispersion, relaxed 32 placings of 2 pairs of endings, and has a work of separation of 0.64 J/m² for this one", "Nd₂O₃ ends, before relaxing and in one cell of its face, in O, NdO at 0.8 Å, Nd at 1.2 Å, O at 1.8 Å", "SrAgP(0001) is made neutral by a partly filled outer plane, and ends, before relaxing and in 2 cells of its face, in Sr, Ag₂P₂ at 2.1 Å", "the potential has no spin, and was given La in place of Nd"], "other_endings": ["in the same DFT with SrAgP ending in AgP, Sr₂ at 2.1 Å, which ranks 0.09 J/m² behind: valence offset +2.76 eV, conduction offset −1.57 eV, dipole +1.08 eV and work of separation 0.57 J/m², with a bare ionisation energy of 4.53 eV for SrAgP and P–O nearest across (its joined cell's furthest atom, of Ag, moved 1.72 Å; less sure, for a rearranged joined cell and the start of a reaction or of mixing)"], "bonding": "shortest distance across 2.54 Å (Sr–O, the film's atom first); contacts within 1.17 times their covalent radii and 0.7 Å of both atoms' shortest: Sr–O 3.8 per nm² at 2.54–2.71 Å, Sr–Nd 1.0 per nm² at 3.12 Å, Ag–Nd 1.0 per nm² at 3.95 Å", "structure": {"cell_A": [[-7.682, 0.0, 0.0], [0.0, -13.692, 0.0], [0.0, 0.0, 60.48]], "symbols": "O Nd O Nd O O Nd O Nd O O Nd O Nd O O Nd O Nd O O Nd O Nd O O Nd O Nd O O Nd O Nd O O Nd O Nd O O Nd O Nd O O Nd O Nd O O Nd O Nd O O Nd O Nd O O Nd O Nd O O Nd O Nd O O Nd O Nd O O Nd O Nd O O Nd O Nd O O Nd O Nd O O Nd O Nd O O Nd O Nd O O Nd O Nd O O Nd O Nd O O Nd O Nd O O Nd O Nd O O Nd O Nd O O Nd O Nd O O Nd O Nd O O Nd O Nd O Sr Ag P Ag P Sr Sr Ag P Ag P Sr Sr Ag P Ag P Sr Sr Ag P Ag P Sr Sr Ag P Ag P Sr Sr Ag P Ag P Sr Sr Ag P Ag P Sr Sr Ag P Ag P Sr Sr Ag P Ag P Sr Sr Ag P Ag P Sr Sr Ag P Ag P Sr Sr Ag P Ag P Sr Sr Ag P Ag P Sr Sr Ag P Ag P Sr Sr Ag P Ag P Sr Sr Ag P Ag P Sr Sr Ag P Ag P Sr Sr Ag P Ag P Sr", "substrate_atoms": 140, "positions_from_the_learned_potential_A": [[-3.84, -0.97, 7.71], [-1.92, -2.14, 8.35], [-3.84, -4.06, 8.74], [-1.92, -5.82, 8.87], [-1.92, -0.08, 9.58], [-1.92, -2.62, 10.64], [-3.84, -3.78, 11.32], [-1.92, -5.59, 11.52], [-1.92, -0.55, 11.86], [-3.84, -1.69, 12.54], [-3.84, -4.3, 13.7], [-1.92, -5.4, 14.35], [-1.92, -0.38, 14.61], [-3.84, -2.21, 14.86], [-1.92, -3.31, 15.51], [-1.92, -5.91, 16.6], [-1.92, -0.17, 17.26], [-3.84, -2.0, 17.51], [-1.92, -3.83, 17.76], [-3.84, -4.93, 18.42], [-1.92, -0.68, 19.51], [-3.84, -1.78, 20.17], [-1.92, -3.61, 20.42], [-3.84, -5.44, 20.67], [-1.92, -6.54, 21.33], [-3.79, -2.33, 22.51], [-1.92, -3.46, 23.31], [-3.79, -5.27, 23.58], [-3.76, -0.23, 23.64], [-1.91, -1.4, 24.59], [-1.9, -3.91, 25.71], [-3.83, -5.06, 26.33], [-5.75, -6.75, 26.87], [-1.85, -1.92, 26.94], [-3.94, -2.98, 27.46], [-1.92, -7.82, 7.71], [-0.0, -8.98, 8.35], [-1.92, -10.91, 8.74], [-0.0, -12.66, 8.87], [-7.68, -6.93, 9.58], [-7.68, -9.46, 10.64], [-1.92, -10.63, 11.32], [-0.0, -12.43, 11.52], [-7.68, -7.39, 11.86], [-1.92, -8.54, 12.54], [-1.92, -11.14, 13.7], [-7.68, -12.24, 14.35], [-7.68, -7.23, 14.61], [-1.92, -9.06, 14.86], [-7.68, -10.16, 15.51], [-0.0, -12.76, 16.6], [-7.68, -7.01, 17.26], [-1.92, -8.84, 17.51], [-0.0, -10.67, 17.76], [-1.92, -11.77, 18.42], [-0.0, -7.53, 19.51], [-1.92, -8.63, 20.17], [-7.68, -10.46, 20.42], [-1.92, -12.29, 20.67], [-7.68, -13.39, 21.33], [-1.93, -9.11, 22.53], [-0.01, -10.25, 23.13], [-1.94, -12.15, 23.46], [-1.94, -7.05, 23.74], [-7.62, -8.18, 24.46], [-0.1, -10.77, 25.41], [-1.95, -11.96, 26.18], [-3.97, -13.6, 26.22], [-0.12, -8.77, 26.7], [-1.95, -9.97, 27.32], [-0.0, -0.97, 7.71], [-5.76, -2.14, 8.35], [-7.68, -4.06, 8.74], [-5.76, -5.82, 8.87], [-5.76, -0.08, 9.58], [-5.76, -2.62, 10.64], [-0.0, -3.78, 11.32], [-5.76, -5.59, 11.52], [-5.76, -0.55, 11.86], [-7.68, -1.69, 12.54], [-0.0, -4.3, 13.7], [-5.76, -5.4, 14.35], [-5.76, -0.38, 14.61], [-0.0, -2.21, 14.86], [-5.76, -3.31, 15.51], [-5.76, -5.91, 16.6], [-5.76, -0.17, 17.26], [-7.68, -2.0, 17.51], [-5.76, -3.83, 17.76], [-7.68, -4.93, 18.42], [-5.76, -0.68, 19.51], [-7.68, -1.78, 20.17], [-5.76, -3.61, 20.42], [-0.0, -5.44, 20.67], [-5.76, -6.54, 21.33], [-0.05, -2.33, 22.52], [-5.75, -3.46, 23.12], [-0.01, -5.24, 23.63], [-0.08, -0.24, 23.64], [-5.76, -1.35, 24.23], [-5.69, -3.96, 25.44], [-7.62, -5.06, 26.22], [-1.93, -6.88, 26.3], [-5.7, -1.72, 26.45], [-7.47, -3.01, 27.42], [-5.76, -7.82, 7.71], [-3.84, -8.98, 8.35], [-5.76, -10.91, 8.74], [-3.84, -12.66, 8.87], [-3.84, -6.93, 9.58], [-3.84, -9.46, 10.64], [-5.76, -10.63, 11.32], [-3.84, -12.43, 11.52], [-3.84, -7.39, 11.86], [-5.76, -8.54, 12.54], [-5.76, -11.14, 13.7], [-3.84, -12.24, 14.35], [-3.84, -7.23, 14.61], [-5.76, -9.06, 14.86], [-3.84, -10.16, 15.51], [-3.84, -12.76, 16.6], [-3.84, -7.01, 17.26], [-5.76, -8.84, 17.51], [-3.84, -10.67, 17.76], [-5.76, -11.77, 18.42], [-3.84, -7.53, 19.51], [-5.76, -8.63, 20.17], [-3.84, -10.46, 20.42], [-5.76, -12.29, 20.67], [-3.84, -13.39, 21.33], [-5.76, -9.1, 22.5], [-3.84, -10.26, 23.14], [-5.78, -12.03, 23.47], [-5.75, -7.03, 23.65], [-3.9, -8.2, 24.47], [-3.81, -10.76, 25.43], [-5.8, -11.9, 25.87], [-7.57, -13.64, 26.29], [-3.81, -8.8, 26.73], [-5.83, -10.02, 27.42], [-1.79, -0.51, 52.77], [-4.58, -5.08, 51.36], [-3.15, -2.79, 51.31], [-0.5, -2.79, 51.07], [-7.06, -0.51, 50.94], [-1.91, -0.51, 49.09], [-5.66, -2.79, 49.18], [-3.14, -2.8, 47.11], [-4.41, -5.08, 47.11], [-6.98, -0.52, 47.11], [-0.57, -2.8, 47.11], [-1.86, -0.52, 45.09], [-5.7, -2.8, 45.09], [-4.43, -5.08, 43.07], [-3.16, -2.8, 43.07], [-0.59, -2.8, 43.07], [-7.0, -0.51, 43.07], [-1.86, -0.51, 41.04], [-5.7, -2.8, 41.04], [-3.14, -2.8, 39.02], [-4.41, -5.08, 39.02], [-6.98, -0.52, 39.02], [-0.57, -2.8, 39.02], [-1.86, -0.52, 36.99], [-5.7, -2.8, 36.99], [-4.43, -5.08, 34.97], [-3.16, -2.8, 34.97], [-0.59, -2.8, 34.97], [-7.0, -0.51, 34.97], [-1.88, -0.5, 32.85], [-5.67, -2.78, 32.95], [-2.98, -2.72, 30.74], [-4.41, -5.13, 30.88], [-7.04, -0.51, 30.87], [-0.52, -2.78, 31.2], [-5.76, -2.99, 29.32], [-1.79, -5.07, 52.77], [-4.58, -9.64, 51.36], [-3.15, -7.36, 51.31], [-0.5, -7.36, 51.07], [-7.06, -5.07, 50.94], [-1.91, -5.08, 49.09], [-5.66, -7.36, 49.18], [-3.14, -7.36, 47.11], [-4.41, -9.64, 47.11], [-6.98, -5.08, 47.11], [-0.57, -7.36, 47.11], [-1.86, -5.08, 45.09], [-5.7, -7.36, 45.09], [-4.43, -9.64, 43.07], [-3.16, -7.36, 43.07], [-0.59, -7.36, 43.07], [-7.0, -5.08, 43.07], [-1.86, -5.08, 41.04], [-5.7, -7.36, 41.04], [-3.14, -7.36, 39.02], [-4.41, -9.64, 39.02], [-6.98, -5.08, 39.02], [-0.57, -7.36, 39.02], [-1.86, -5.08, 36.99], [-5.7, -7.36, 36.99], [-4.43, -9.64, 34.97], [-3.16, -7.36, 34.97], [-0.59, -7.36, 34.97], [-7.0, -5.08, 34.97], [-1.93, -5.06, 32.87], [-5.65, -7.35, 32.97], [-3.01, -7.38, 30.75], [-4.39, -9.61, 30.93], [-7.12, -5.11, 31.01], [-0.54, -7.37, 31.03], [-5.77, -7.34, 29.27], [-1.79, -9.64, 52.77], [-4.58, -0.52, 51.36], [-3.15, -11.92, 51.31], [-0.5, -11.92, 51.07], [-7.06, -9.64, 50.94], [-1.91, -9.64, 49.09], [-5.66, -11.92, 49.18], [-3.14, -11.93, 47.11], [-4.41, -0.51, 47.11], [-6.98, -9.64, 47.11], [-0.57, -11.92, 47.11], [-1.86, -9.64, 45.09], [-5.7, -11.93, 45.09], [-4.43, -0.51, 43.07], [-3.16, -11.92, 43.07], [-0.59, -11.92, 43.07], [-7.0, -9.64, 43.07], [-1.86, -9.64, 41.04], [-5.7, -11.92, 41.04], [-3.14, -11.93, 39.02], [-4.41, -0.51, 39.02], [-6.98, -9.64, 39.02], [-0.57, -11.92, 39.02], [-1.86, -9.64, 36.99], [-5.7, -11.93, 36.99], [-4.43, -0.51, 34.97], [-3.16, -11.92, 34.97], [-0.59, -11.92, 34.97], [-7.0, -9.64, 34.97], [-1.92, -9.66, 32.88], [-5.64, -11.96, 32.94], [-2.96, -11.96, 30.69], [-4.43, -0.5, 30.7], [-7.06, -9.61, 31.11], [-0.5, -11.92, 31.17], [-5.78, -11.67, 29.28]], "relaxed_positions_A": [[-3.84, -0.97, 7.71], [-1.92, -2.14, 8.35], [-3.84, -4.06, 8.74], [-1.92, -5.82, 8.87], [-1.92, -0.08, 9.58], [-1.92, -2.62, 10.64], [-3.84, -3.78, 11.32], [-1.92, -5.59, 11.52], [-1.92, -0.55, 11.86], [-3.84, -1.69, 12.54], [-3.84, -4.3, 13.7], [-1.92, -5.4, 14.35], [-1.92, -0.38, 14.61], [-3.84, -2.21, 14.86], [-1.92, -3.31, 15.51], [-1.92, -5.91, 16.6], [-1.92, -0.17, 17.26], [-3.84, -2.0, 17.51], [-1.92, -3.83, 17.76], [-3.84, -4.93, 18.42], [-1.92, -0.68, 19.51], [-3.84, -1.78, 20.17], [-1.92, -3.61, 20.42], [-3.84, -5.44, 20.67], [-1.92, -6.54, 21.33], [-3.78, -2.34, 22.41], [-1.93, -3.46, 23.19], [-3.8, -5.26, 23.37], [-3.75, -0.25, 23.57], [-1.91, -1.4, 24.42], [-1.91, -3.94, 25.48], [-3.84, -5.01, 26.17], [-5.77, -6.73, 26.46], [-1.86, -1.98, 26.71], [-3.93, -2.93, 27.18], [-1.92, -7.82, 7.71], [-0.0, -8.98, 8.35], [-1.92, -10.91, 8.74], [-0.0, -12.66, 8.87], [-7.68, -6.93, 9.58], [-7.68, -9.46, 10.64], [-1.92, -10.63, 11.32], [-0.0, -12.43, 11.52], [-7.68, -7.39, 11.86], [-1.92, -8.54, 12.54], [-1.92, -11.14, 13.7], [-7.68, -12.24, 14.35], [-7.68, -7.23, 14.61], [-1.92, -9.06, 14.86], [-7.68, -10.16, 15.51], [0.0, -12.76, 16.6], [-7.68, -7.01, 17.26], [-1.92, -8.84, 17.51], [0.0, -10.67, 17.76], [-1.92, -11.77, 18.42], [0.0, -7.53, 19.51], [-1.92, -8.63, 20.17], [-7.68, -10.46, 20.42], [-1.92, -12.29, 20.67], [-7.68, -13.39, 21.33], [-1.93, -9.14, 22.42], [-0.02, -10.22, 23.05], [-1.93, -12.15, 23.32], [-1.95, -7.07, 23.65], [-7.65, -8.18, 24.29], [-0.12, -10.77, 25.26], [-1.94, -11.91, 26.05], [-4.01, -13.56, 25.97], [-0.13, -8.78, 26.52], [-1.95, -9.93, 27.12], [-0.0, -0.97, 7.71], [-5.76, -2.14, 8.35], [-7.68, -4.06, 8.74], [-5.76, -5.82, 8.87], [-5.76, -0.08, 9.58], [-5.76, -2.62, 10.64], [-0.0, -3.78, 11.32], [-5.76, -5.59, 11.52], [-5.76, -0.55, 11.86], [-7.68, -1.69, 12.54], [0.0, -4.3, 13.7], [-5.76, -5.4, 14.35], [-5.76, -0.38, 14.61], [0.0, -2.21, 14.86], [-5.76, -3.31, 15.51], [-5.76, -5.91, 16.6], [-5.76, -0.17, 17.26], [-7.68, -2.0, 17.51], [-5.76, -3.83, 17.76], [-7.68, -4.93, 18.42], [-5.76, -0.68, 19.51], [-7.68, -1.78, 20.17], [-5.76, -3.61, 20.42], [0.0, -5.44, 20.67], [-5.76, -6.54, 21.33], [-0.05, -2.36, 22.42], [-5.74, -3.43, 23.02], [-0.01, -5.24, 23.47], [-0.08, -0.27, 23.58], [-5.76, -1.34, 24.05], [-5.68, -3.96, 25.25], [-7.61, -5.03, 26.0], [-1.93, -6.84, 26.07], [-5.7, -1.7, 26.24], [-7.49, -2.97, 27.13], [-5.76, -7.82, 7.71], [-3.84, -8.98, 8.35], [-5.76, -10.91, 8.74], [-3.84, -12.66, 8.87], [-3.84, -6.93, 9.58], [-3.84, -9.46, 10.64], [-5.76, -10.63, 11.32], [-3.84, -12.43, 11.52], [-3.84, -7.39, 11.86], [-5.76, -8.54, 12.54], [-5.76, -11.14, 13.7], [-3.84, -12.24, 14.35], [-3.84, -7.23, 14.61], [-5.76, -9.06, 14.86], [-3.84, -10.16, 15.51], [-3.84, -12.76, 16.6], [-3.84, -7.01, 17.26], [-5.76, -8.84, 17.51], [-3.84, -10.67, 17.76], [-5.76, -11.77, 18.42], [-3.84, -7.53, 19.51], [-5.76, -8.63, 20.17], [-3.84, -10.46, 20.42], [-5.76, -12.29, 20.67], [-3.84, -13.39, 21.33], [-5.76, -9.13, 22.41], [-3.84, -10.24, 23.05], [-5.78, -12.0, 23.33], [-5.75, -7.06, 23.6], [-3.89, -8.2, 24.3], [-3.79, -10.78, 25.27], [-5.79, -11.85, 25.69], [-7.52, -13.59, 26.02], [-3.8, -8.82, 26.53], [-5.82, -9.93, 27.13], [-1.81, -0.44, 52.49], [-4.61, -5.01, 51.07], [-3.18, -2.73, 51.02], [-0.53, -2.72, 50.79], [-7.08, -0.44, 50.66], [-1.93, -0.44, 48.8], [-5.69, -2.73, 48.9], [-3.16, -2.73, 46.83], [-4.43, -5.01, 46.83], [-7.0, -0.45, 46.83], [-0.59, -2.73, 46.83], [-1.89, -0.45, 44.8], [-5.73, -2.73, 44.8], [-4.45, -5.01, 42.78], [-3.18, -2.73, 42.78], [-0.61, -2.73, 42.78], [-7.02, -0.45, 42.78], [-1.89, -0.45, 40.75], [-5.73, -2.73, 40.75], [-3.16, -2.73, 38.73], [-4.43, -5.01, 38.73], [-7.0, -0.45, 38.73], [-0.59, -2.73, 38.73], [-1.89, -0.45, 36.71], [-5.73, -2.73, 36.71], [-4.45, -5.01, 34.68], [-3.18, -2.73, 34.68], [-0.61, -2.73, 34.68], [-7.02, -0.45, 34.68], [-1.9, -0.44, 32.58], [-5.7, -2.7, 32.72], [-3.0, -2.66, 30.43], [-4.4, -5.07, 30.5], [-7.07, -0.44, 30.61], [-0.55, -2.72, 30.93], [-5.83, -2.92, 29.11], [-1.81, -5.01, 52.49], [-4.61, -9.58, 51.07], [-3.18, -7.29, 51.02], [-0.53, -7.29, 50.79], [-7.08, -5.01, 50.66], [-1.93, -5.01, 48.8], [-5.69, -7.29, 48.9], [-3.16, -7.29, 46.83], [-4.43, -9.57, 46.83], [-7.0, -5.01, 46.83], [-0.59, -7.29, 46.83], [-1.89, -5.01, 44.8], [-5.73, -7.29, 44.8], [-4.45, -9.57, 42.78], [-3.18, -7.29, 42.78], [-0.61, -7.29, 42.78], [-7.02, -5.01, 42.78], [-1.89, -5.01, 40.75], [-5.73, -7.29, 40.75], [-3.16, -7.29, 38.73], [-4.43, -9.57, 38.73], [-7.0, -5.01, 38.73], [-0.59, -7.29, 38.73], [-1.89, -5.01, 36.71], [-5.73, -7.29, 36.71], [-4.45, -9.57, 34.68], [-3.18, -7.29, 34.68], [-0.61, -7.29, 34.68], [-7.02, -5.01, 34.68], [-1.96, -4.99, 32.6], [-5.68, -7.3, 32.7], [-3.01, -7.31, 30.41], [-4.4, -9.53, 30.62], [-7.15, -5.05, 30.78], [-0.55, -7.3, 30.53], [-5.75, -7.26, 29.0], [-1.81, -9.57, 52.49], [-4.61, -0.45, 51.07], [-3.18, -11.86, 51.02], [-0.53, -11.85, 50.79], [-7.08, -9.57, 50.66], [-1.93, -9.57, 48.8], [-5.69, -11.85, 48.9], [-3.16, -11.86, 46.83], [-4.43, -0.45, 46.83], [-7.0, -9.58, 46.83], [-0.59, -11.86, 46.83], [-1.89, -9.58, 44.8], [-5.73, -11.86, 44.8], [-4.45, -0.45, 42.78], [-3.18, -11.86, 42.78], [-0.61, -11.86, 42.78], [-7.02, -9.57, 42.78], [-1.89, -9.57, 40.75], [-5.73, -11.86, 40.75], [-3.16, -11.86, 38.73], [-4.43, -0.45, 38.73], [-7.0, -9.58, 38.73], [-0.59, -11.86, 38.73], [-1.89, -9.58, 36.71], [-5.73, -11.86, 36.71], [-4.45, -0.45, 34.68], [-3.18, -11.86, 34.68], [-0.61, -11.86, 34.68], [-7.02, -9.57, 34.68], [-1.95, -9.6, 32.6], [-5.69, -11.87, 32.69], [-3.01, -11.89, 30.4], [-4.45, -0.43, 30.33], [-7.13, -9.54, 30.76], [-0.54, -11.86, 30.74], [-5.77, -11.6, 29.04]], "largest_force_eV_per_A": 0.071}, "notes_on_the_results": {"warnings": ["Alone, the slab of SrAgP has states deep in its gap, as a face that isn't fully reconstructed does. Its bare levels, the dipole and the work may therefore be far from a real surface's, and so may the line-up where the crystals hardly bond.", "In r²SCAN's narrower gaps the two crystals' bands overlap, so charge that passes between them may make the offsets too small."]}, "run_times": ["structure search with the learned potential PET-MAD and D3 (248 atoms): 367 s on 16 vCPUs (AMD EPYC).", "r²SCAN+rVV10 potentials and edges of a bulk crystal in our DFT code, 2 runs (5 to 6 atoms): 4 to 8 s each on 16 vCPUs (AMD EPYC).", "HSE06 band edges of a bulk crystal in our DFT code (5 atoms): 29 s on 16 vCPUs (AMD EPYC).", "HSE06 band edges of a bulk crystal in our DFT code (6 atoms): 20 s on 16 vCPUs (Intel Xeon).", "r²SCAN+rVV10 relaxation of a slab in our DFT code, 7 runs (108 to 248 atoms): 150 to 3,994 s each on 16 vCPUs (AMD EPYC, Intel Xeon).", "r²SCAN+rVV10 single point of a slab in our DFT code, 2 runs (248 atoms): 727 to 767 s each on 60 vCPUs (Intel Xeon).", "r²SCAN+rVV10 single point of a slab in our DFT code, 3 runs (108 to 140 atoms): 111 to 143 s each on 16 vCPUs (AMD EPYC)."]}